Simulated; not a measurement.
{"reaction": "RhCl(CO)2 + GeH4 → RhH(CO)2 + GeH3Cl", "what": "Exchange of ligands in the gas: Cl on Rh changes places with H on the Ge of GeH4.", "about": "One reaction of two uncharged molecules in the gas. The first is a precursor for atomic layer or chemical vapour deposition, a fragment of one or the product of its earlier exchanges, and the other a co-reactant, etchant, by-product or radical that it may meet. Such reactions run where doses overlap, and are only analogues of those on a surface. The reaction was listed by rule, so the same pair may react faster in another way, and its molecules may never have been made. Each is taken as a monomer, though some, such as BH3 and many of Al's, dimerise. Formulas show which atoms are joined, and no multiple bonds.", "method": {"program": "PySCF 2.15.1, in Gaussian basis sets with density fitting. Elements beyond Kr have scalar-relativistic core potentials, and lighter ones no relativity.", "search": "The learned potential OrbMol-v2 searched each molecule's shapes, conformers and spins. It sought the path from random guesses with the bonds half made, and by drawing the free molecules together, and followed each saddle down on both sides. Isomers of one complex are taken to interconvert freely.", "structures": "The lowest few forms of each molecule and the lowest path's saddles were relaxed in ωB97X-D3(BJ), in def2-TZVP with def2-SVP on C and H. So were that path's intermediates, and the reactants' complex and the deepest one where the potential binds them by over 34 kJ/mol, in one whole spin. That functional also gave the harmonic vibrations (by finite differences), the dipoles, the Mayer bond orders and the Hirshfeld charges, whose free atoms are spherical, spin-restricted Hartree–Fock ones.", "energies": "Single points on those structures in def2-TZVPD, with no counterpoise correction. ωB97M-V is the main method, and each molecule has the spin that is lowest in it. Open shells are unrestricted, and so is a singlet saddle, pair's complex or molecule with a partly filled d shell, where ωB97X-D3(BJ) finds that lower. Those states were tested for stability only in that functional, from which the others start. The d⁰ molecules of Cr, Ru and Os were tested too, unless a doubt says otherwise, but are taken as open shells only where all four functionals prefer that by 8 kJ/mol or more, since exact exchange favours it. Other singlet molecules are restricted and untested. r²SCAN has no exact exchange, and usually puts barriers too low. Spin–orbit coupling is left out, but for the levels of free O, OH and halogen atoms, which are from separate first-order PBE0 runs in our DFT code.", "CCSD(T)": "On restricted Hartree–Fock orbitals with a frozen core, in def2-TZVPP, plus MP2's change on going to def2-QZVPP. It isn't extrapolated to a complete basis. Transition metals' outer s and p shells, and the d shells of Ga to Br and In to I, are correlated in these valence bases with no counterpoise correction, which overbinds their saddles and complexes (by up to 26 kJ/mol, or 39%, in a few tests in MP2).", "thermal_terms": "Ideal gases at 1 bar, of rigid rotors with unscaled harmonic vibrations, each in one conformer. The entropy of modes under about 100 cm⁻¹ is damped by Grimme's formula. All the methods share these terms.", "rates": "Transition-state theory from the free reactants over each saddle, with Eckart's tunnelling. That is in series with their meeting, as hard spheres 5 Å across, and with the products' parting, by detailed balance with such a meeting (or for a single product, with its falling apart at kT/h). They're forward rates, in the limit of high pressure, with any complex in a steady state. An error of 10 kJ/mol changes one eightfold at 300 °C. The shared entropies' error can be tenfold too, and isn't in the spread."}, "known_errors": ["Against measurements on small molecules, ωB97M-V missed three of our five marks. Its reaction enthalpies are off by 7 kJ/mol on average (8%) in 27 cases with no transition metal, which passed, and by 20 (24%) in 14 with one, which missed. Its 16 rates of abstraction are off threefold on average, which passed. Its 12 other rates are off twentyfold, and their changes between like cases by 106%, which missed. The worst are its only two of transition metals: Ti(NMe2)4 with NH3 is ten million times too slow, for no known reason, and Fe(CO)4 with H2, which changes spin, 20,000 times too fast. Its 20 activation energies are off by 7 kJ/mol (42%), which missed. In that order CCSD(T), which lacks that Ti case, is off by 6%, 16%, elevenfold, eightfold and 21%. Four more cases have no calculated rate. Nearly all the rates are of silanes and germanes, and none is of Mo, W, Ru, Rh or Ir, nor of an exchange between centres, a silylation, an addition to an oxo or a transfer of O.", "In 47 random cases with a rate, most of them small, a separate search from other random starts gave one over ten times higher in 1 (2%), by 300,000 times, and over ten times lower in 2.", "DFT refines only the potential's lowest saddle for a stage, unless that fails. "], "molecules": {"RhCl(CO)2": {"spin": "singlet", "reacting_bonds": ["Rh–Cl 2.24 Å, order 0.84"], "charges_e": ["Rh +0.27"], "dipole_D": 3.4, "symmetry_number": 1}, "GeH4": {"spin": "singlet", "reacting_bonds": ["Ge–H 1.53 Å, order 0.96"], "charges_e": ["Ge +0.24"], "dipole_D": 0.0, "symmetry_number": 12}, "RhH(CO)2": {"spin": "singlet", "reacting_bonds": ["Rh–H 1.52 Å, order 0.92"], "charges_e": ["Rh +0.08"], "dipole_D": 1.56, "symmetry_number": 1}, "GeH3Cl": {"spin": "singlet", "reacting_bonds": ["Ge–Cl 2.15 Å, order 1.01"], "charges_e": ["Ge +0.33"], "dipole_D": 2.04, "symmetry_number": 3}}, "reaction_enthalpy_at_298_K_kJ_mol": {"ωB97M-V": 15.0, "PW6B95-D3(BJ)": 17.2, "PBE0-D3(BJ)": 20.0, "r²SCAN-D4": 30.9, "CCSD(T)": 21.2, "range": "15.9 kJ/mol, 76% of their mean size", "signs": "agree"}, "of_which_zero_point_kJ_mol": -0.6, "reaction_entropy_at_298_K_J_mol_K": 22.8, "ωB97M-V_reaction_free_energy_at_1_bar_kJ_mol": {"100 °C": 6.3, "200 °C": 3.7, "300 °C": 1.0, "400 °C": -1.7}, "paths": [{"whole_spin": "singlet", "tries": 216, "path": "The lowest found. A lower one may exist.", "another_search": "Those tries were in two searches, of which the other found no path.", "stages": [{"saddle_between": "the reactants' complex and an intermediate that of the reacting bonds has only the old Rh–Cl and the new Rh–H, by descents in DFT", "imaginary_mode_cm-1": "33i", "enthalpy_over_the_free_reactants_at_298_K_kJ_mol": {"ωB97M-V": -74.5, "PW6B95-D3(BJ)": -68.4, "PBE0-D3(BJ)": -72.1, "r²SCAN-D4": -73.9, "CCSD(T)": -78.1, "range": "9.7 kJ/mol, 13% of their mean size", "signs": "agree"}, "of_which_zero_point_kJ_mol": 6.2, "entropy_at_298_K_J_mol_K": -153.9, "parting": ["Rh–Cl 2.30 Å, order 0.80", "Ge–H 1.99 Å, order 0.24"], "forming": ["Rh–H 1.60 Å, order 0.69", "Ge–Cl 3.13 Å, order 0.06"], "other_bonds_between_the_two": ["Rh–Ge 2.42 Å, order 0.71"], "charge_on_the_first_reactants_atoms_e": -0.02, "structure_Å": "Rh 0.00 0.00 0.00; C -0.02 1.87 0.08; O 0.00 3.00 0.16; C -0.26 -0.16 -1.99; O -0.32 -0.31 -3.11; Cl 0.12 -2.30 0.08; Ge 2.20 -0.15 0.99; H 2.64 1.25 1.49; H 2.38 -1.18 2.10; H 0.30 0.00 1.57; H 3.01 -0.53 -0.25"}, {"saddle_between": "an intermediate that of the reacting bonds has only the old Rh–Cl and the new Rh–H and the products' complex, by descents in DFT", "imaginary_mode_cm-1": "129i", "enthalpy_over_the_free_reactants_at_298_K_kJ_mol": {"ωB97M-V": -32.6, "PW6B95-D3(BJ)": -31.4, "PBE0-D3(BJ)": -32.5, "r²SCAN-D4": -32.0, "CCSD(T)": -31.1, "range": "1.5 kJ/mol, 5% of their mean size", "signs": "agree"}, "of_which_zero_point_kJ_mol": 3.2, "entropy_at_298_K_J_mol_K": -146.4, "parting": ["Rh–Cl 2.43 Å, order 0.50", "Ge–H 3.68 Å, order 0.00"], "forming": ["Rh–H 1.56 Å, order 0.87", "Ge–Cl 2.33 Å, order 0.64"], "other_bonds_between_the_two": ["Rh–Ge 2.63 Å, order 0.45"], "charge_on_the_first_reactants_atoms_e": -0.02, "structure_Å": "Rh 0.00 0.00 0.00; C -0.96 0.17 1.64; O -1.48 0.23 2.66; C 1.35 -0.40 -1.33; O 2.19 -0.68 -2.05; Cl -1.64 1.02 -1.48; Ge -1.99 -1.25 -1.16; H -2.99 -1.31 0.00; H -2.73 -1.37 -2.51; H -0.95 -2.38 -1.14; H 0.99 -0.78 0.93"}], "lowest_complexes_found": [{"what": "an intermediate that of the reacting bonds has only the old Rh–Cl and the new Rh–H", "enthalpy_over_the_free_reactants_at_298_K_kJ_mol": {"ωB97M-V": -79.9, "PW6B95-D3(BJ)": -69.3, "PBE0-D3(BJ)": -74.4, "r²SCAN-D4": -75.3, "range": "10.6 kJ/mol, 14% of their mean size", "signs": "agree"}, "entropy_at_298_K_J_mol_K": -141.9, "parting": ["Rh–Cl 2.33 Å, order 0.89", "Ge–H 2.12 Å, order 0.16"], "forming": ["Rh–H 1.56 Å, order 0.78", "Ge–Cl 4.48 Å, order 0.04"], "other_bonds_between_the_two": ["Rh–Ge 2.40 Å, order 0.86"], "charge_on_the_first_reactants_atoms_e": 0.03}, {"what": "the reactants' complex", "enthalpy_over_the_free_reactants_at_298_K_kJ_mol": {"ωB97M-V": -75.0, "PW6B95-D3(BJ)": -70.0, "PBE0-D3(BJ)": -73.1, "r²SCAN-D4": -70.0, "range": "5.0 kJ/mol, 7% of their mean size", "signs": "agree"}, "entropy_at_298_K_J_mol_K": -135.3, "parting": ["Rh–Cl 2.31 Å, order 0.75", "Ge–H 1.67 Å, order 0.52"], "forming": ["Rh–H 1.70 Å, order 0.43", "Ge–Cl 3.21 Å, order 0.06"], "other_bonds_between_the_two": ["Rh–Ge 2.61 Å, order 0.42"], "charge_on_the_first_reactants_atoms_e": -0.1}]}], "rates": {"°C": [100, 200, 300, 400], "log10_rate_constant_cm3_per_molecule_and_s": {"ωB97M-V": [-10.5, -10.6, -10.9, -11.2], "PW6B95-D3(BJ)": [-10.8, -10.7, -11.0, -11.3], "PBE0-D3(BJ)": [-11.2, -10.8, -11.0, -11.2], "r²SCAN-D4": [-12.7, -11.7, -11.3, -11.3], "CCSD(T)": [-11.3, -10.9, -11.1, -11.3], "range": [2.2, 1.1, 0.4, 0.1]}, "ωB97M-V_log10_chance_per_collision": [-1.0, -1.1, -1.5, -1.8], "ωB97M-V_limited_at_300_°C_by": "a saddle", "ωB97M-V_tunnelling_factor_at_the_highest_saddle": [1.0, 1.0, 1.0, 1.0]}, "doubts": ["Some of these results are doubtful; see the notes after them."], "notes_on_the_results": {"doubts": ["Its highest saddle lies below the free reactants in electronic energy, where transition-state theory overstates the rate. No barrier was sought on the way into the complex before it."]}, "run_times": ["search over shapes, conformers and spins, with the learned potential OrbMol-v2, 4 runs (5 to 6 atoms): 10 to 26 s each on 4 vCPUs (AMD EPYC, Intel Xeon).", "ωB97X-D3(BJ) relaxations and vibrations, and single points in four functionals, in PySCF, 2 runs (6 atoms): 927 to 1,873 s each on 16 vCPUs (AMD EPYC).", "ωB97X-D3(BJ) relaxations and vibrations, and single points in four functionals, in PySCF, 2 runs (5 atoms): 24 to 82 s each on 4 vCPUs (AMD EPYC).", "search for a reaction's path, with the learned potential OrbMol-v2, 2 runs (11 atoms): 217 to 430 s each on 16 vCPUs (AMD EPYC, Intel Xeon).", "ωB97X-D3(BJ) relaxation of a complex, its vibrations, and single points in four functionals, in PySCF, 4 runs (11 atoms): 842 to 1,032 s each on 8 vCPUs (AMD EPYC).", "ωB97X-D3(BJ) saddle search and vibrations, and single points in four functionals, in PySCF, 2 runs (11 atoms): 2,238 to 4,904 s each on 8 vCPUs (AMD EPYC, Intel Xeon).", "CCSD(T) in a triple-zeta basis, and MP2 in that and a quadruple-zeta one, in PySCF, 2 runs (11 atoms): 2,391 to 3,433 s each on 16 vCPUs (AMD EPYC).", "CCSD(T) in a triple-zeta basis, and MP2 in that and a quadruple-zeta one, in PySCF, 2 runs (6 atoms): 528 to 564 s each on 8 vCPUs (AMD EPYC).", "CCSD(T) in a triple-zeta basis, and MP2 in that and a quadruple-zeta one, in PySCF, 2 runs (5 atoms): 41 to 44 s each on 4 vCPUs (AMD EPYC)."]}